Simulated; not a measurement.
{"formula": "Ra6EuCl2F12", "space_group": "P-6", "property": "magnetic ground state among collinear orders", "method": {"name": "r²SCAN", "program": "dft", "known_error": "On compounds whose moments are Eu's in our tests, it told rightly whether a magnet has a net moment or is an antiferromagnet in 40 of 65, gave a net moment to 25 of the 51 antiferromagnets, and gave moments to all 6 that have no magnetic order."}, "notes": ["The moments are spins alone, and a site's is that within a sphere whose radius is about 0.4 of its atom's shortest bond.", "The values with spin–orbit coupling rest on a further run, with no atom moved and the spins started along c. All the others leave it out.", "Nearly all the compounds of Ra from which the hull is built are copies of like elements' compounds, so a missing competing phase is likelier than usual.", "r²SCAN can make the volume of a compound of divalent Eu 5% too small.", "r²SCAN puts europium's filled 4f states too high, so the real gap may be much wider than r²SCAN's.", "With spin–orbit coupling a gap in r²SCAN is usually too narrow, so it needn't be nearer the real one than the gap without."], "caution": "Some of these results are doubtful; see the notes after them.", "structure": {"cell": {"a": 10.816, "c": 4.267}, "sites": [["Ra", "3j", 0.4027, 0.1094, 0], ["Ra", "3k", 0.1109, 0.7146, 0.5], ["Eu", "1a", 0, 0, 0], ["Cl", "1c", "1/3", "2/3", 0], ["Cl", "1f", "2/3", "1/3", 0.5], ["F", "3j", 0.1173, 0.2554, 0], ["F", "3j", 0.4333, 0.3731, 0], ["F", "3k", 0.0506, 0.4339, 0.5], ["F", "3k", 0.2036, 0.1078, 0.5]], "relaxed_in": "r²SCAN", "starting_structure": "a guess, made by putting other elements into another crystal's structure, with its cell estimated from like compounds, by learned potentials and a fit to DFT's volumes"}, "values": {"magnetic_order": "ferromagnetic", "kind_of_order_is_decided_in_this_method": false, "net_moment_μB_per_formula_unit": 7.0, "magnetisation_T": 0.19, "site_moments_μB": {"Eu": 6.73}, "with_spin_orbit": {"sizes_of_spin_moments_μB": {"Eu": 6.7}, "net_spin_moment_μB_per_formula_unit": 6.98}, "without_it_on_the_same_k_points": {"sizes_of_spin_moments_μB": {"Eu": 6.73}, "net_spin_moment_μB_per_formula_unit": 7.0}, "list_of_orders": [{"order": "spins opposed in none of the Eu–Eu pairs at 4.27 Å and 2/3 at 10.82 Å", "energy_meV_per_magnetic_atom": -0.1}, {"order": "parallel spins", "energy_meV_per_magnetic_atom": 0}, {"order": "spins opposed in all of the Eu–Eu pairs at 4.27 Å and 2/3 at 10.82 Å", "energy_meV_per_magnetic_atom": 0.3}, {"order": "spins opposed in all of the Eu–Eu pairs at 4.27 Å and none at 10.82 Å", "energy_meV_per_magnetic_atom": 0.3}]}, "ground_state": {"method": "r²SCAN", "program": "dft", "energy_above_hull_meV_per_atom": 16}, "notes_on_the_results": {"notes": ["By their coarse meshes of k-points, the list's energies can be several meV off.", "The lowest orders that were compared lie within 1 meV per magnetic atom of each other, so in this method the crystal would order only below about 10 K, if at all, unless other pairs of spins couple more strongly.", "The magnetic order is undecided, since the lowest states are too close to rank with confidence. One of them has opposed spins and no net moment, and the values are for another.", "This is the lowest state found from four collinear starts. The list's distances and energies, per Eu, are from rougher runs with fewer k-points, on the structure relaxed from parallel spins. With the full k-points, and relaxed only where that promised a gain, the best other state lies within 0.1 meV per Eu of it. In the rougher runs, an opposed order at +0.3 meV per Eu has a gap in r²SCAN that is 0.06 eV wider than parallel spins'."]}}